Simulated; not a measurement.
{"series": "Pairs of Al on a site of Hf with a defect on a site of O in polar Hf0.5Zr0.5O2 with its cations ordered, at the charge +3", "what_changes": "the partner", "about": "These values are gathered from the members' own records, and the series may have further members that aren't given here. A pair of members is compared in the methods that have both. The methods disagree on it if two put it in opposite orders, each by more than any stated margin, and it's otherwise too close to tell if one is within that margin. Signs are counted likewise. A percentage is null where the mean size is within the margin. Agreement between methods doesn't show that they're right.", "quantities": [{"quantity": "the relaxation volume with the Fermi level tied to the conduction band's edge, in Å³", "methods_and_checks": ["Plane-wave PAW DFT, from supercells' stresses, with each method on its own lattice. Against measurements, and as a share of their mean size, HSE06 missed the volumes of 12 dopants in Si, Ge, GaAs and diamond by 20% on average, the pressure shifts of 16 levels in Si, Ge, GaAs and InP by 19%, and the traceless dipoles of 6 defects in Si and diamond by 26%, with every clear sign right. Most of those levels' shifts are largely the band's own. No other host was checked, and so no oxide or nitride."], "members": [{"member": "C on a site of O", "HSE06": 10.1, "DD-r²SCAN": 10.7, "r²SCAN": 11.0}, {"member": "N on a site of O", "HSE06": 8.1, "DD-r²SCAN": 8.6, "r²SCAN": 8.9}], "agreement": {"margin": 0.7, "all methods": {"on_each_member's_sign": {"agree": 2, "disagree": 0}, "on_each_pair's_order": {"agree": 1, "disagree": 0}}, "DD-r²SCAN against HSE06": {"on_each_member's_sign": {"agree": 2, "disagree": 0}, "on_each_pair's_order": {"agree": 1, "disagree": 0}, "mean_difference": 0.55, "mean_absolute_difference_as_percent_of_the_mean_size": 6.0, "mean_absolute_difference_in_changes_between_members_as_percent_of_their_mean_size": 5.0}, "r²SCAN against HSE06": {"on_each_member's_sign": {"agree": 2, "disagree": 0}, "on_each_pair's_order": {"agree": 1, "disagree": 0}, "mean_difference": 0.85, "mean_absolute_difference_as_percent_of_the_mean_size": 9.3, "mean_absolute_difference_in_changes_between_members_as_percent_of_their_mean_size": 5.0}}}]}